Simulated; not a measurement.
{"property": "segregation of a dopant, solute or vacancy to a planar fault", "host": "ZnO", "host_structure": "wurtzite", "fault": "I1 stacking fault on (0 0 0 1)", "guest": "interstitial Cu, at a charge of +1", "series": ["Interstitials at the I1 stacking fault on (0 0 0 1) in wurtzite ZnO"], "definition": "A segregation energy is that of the cell with the guest at a site, less that with it at the reference, 10.6 Å from the fault's middle. A negative one means that the fault binds the guest. The cell has a uniform background of opposite charge, and no free carriers. The record is for this charge alone, which needn't be the stable one. The fault is polar: in r²SCAN an electron's potential energy steps by −0.082 eV across it, as the height rises towards the cation face. So a positive guest lies 0.082 eV higher anywhere above the fault, until free carriers screen the step. Its energies are shifted to count from the crystal on the other side, with the repeated cell's own field taken out. Every method takes r²SCAN's step, so they agree more than they otherwise would.", "method": "r²SCAN, with plane waves and PAW, in a fixed periodic cell of 216 sites, in which the faults lie 23 Å apart and the guest 11.2 Å from its images. The learned potential PET-MAD, which knows no charge, relaxed 30 starts, in the empty spheres and bonds near the fault and far from it. r²SCAN relaxed every atom from 20 starts, among them the potential's lowest forms, shaken and without symmetry. The plane waves faded out smoothly about a cutoff of 540 eV, with Gaussian smearing of 0.01 eV, and energies are taken to zero width. The k-mesh was 2×2×1, shifted off Γ. The DFT code's search for lower electronic states ran on each final structure, and included magnetic ones. HSE06 and PBEsol repeated the main sites as single points on r²SCAN's structures, at 510 and 510 eV. The structures were scaled by 0.999 for PBEsol, which brings the pure host to that functional's own volume. There is no spin–orbit coupling, and no vibration or temperature. Neighbours are listed out to 2.40 Å, or to 1.22 times the nearest one's distance if that is more.", "known_errors": "No segregation energy has been checked against a measurement. Wider or longer cells moved ten guests' energies by 0.003 eV (3%) on average, and at most by 0.019. A search with about three times the starts, and harder shakes, changed one of 32 cases drawn at random by over 0.01 eV: an interstitial H, by 0.08. None of those guests had a lone pair.", "segregation_energy_on_the_lowest_site_found_in_the_fault's_own_layers_eV": {"r2SCAN": -0.193, "HSE06": -0.229, "PBEsol": -0.173}, "agreement": "The methods agree on the sign. They span 0.056, or 28% of their mean size.", "sites": [{"height_ang": -0.1, "segregation_energy_eV": {"r2SCAN": -0.193, "HSE06": -0.229, "PBEsol": -0.173}, "r2SCAN": {"neighbours_ang": "1 O at 1.799, 1 O at 1.834, 1 Zn at 2.281", "bader_charge_e": 0.59, "gap_on_a_mesh_that_misses_the_band_edges_eV": 1.77}}, {"height_ang": 0.73, "segregation_energy_eV": {"r2SCAN": 0.091}, "r2SCAN": {"neighbours_ang": "1 O at 1.806, 1 O at 1.848, 1 Zn at 2.239", "bader_charge_e": 0.6, "gap_on_a_mesh_that_misses_the_band_edges_eV": 1.69}}, {"height_ang": -1.73, "segregation_energy_eV": {"r2SCAN": 0.05}, "r2SCAN": {"neighbours_ang": "2 O at 1.806, 1 Zn at 2.274", "bader_charge_e": 0.59, "gap_on_a_mesh_that_misses_the_band_edges_eV": 1.7}}, {"height_ang": -2.21, "segregation_energy_eV": {"r2SCAN": 0.25}, "r2SCAN": {"neighbours_ang": "3 O at 1.998, 3 Zn at 2.420", "bader_charge_e": 0.56, "gap_on_a_mesh_that_misses_the_band_edges_eV": 1.33}}, {"height_ang": -2.8, "segregation_energy_eV": {"r2SCAN": 0.002}, "r2SCAN": {"neighbours_ang": "1 O at 1.787, 1 O at 1.825, 1 Zn at 2.265, 1 Zn at 2.402", "bader_charge_e": 0.58, "gap_on_a_mesh_that_misses_the_band_edges_eV": 1.79}}, {"height_ang": 3.0, "segregation_energy_eV": {"r2SCAN": 0.339}, "r2SCAN": {"neighbours_ang": "3 O at 2.000, 3 Zn at 2.424", "bader_charge_e": 0.56, "gap_on_a_mesh_that_misses_the_band_edges_eV": 1.37}}, {"height_ang": 3.41, "segregation_energy_eV": {"r2SCAN": 0.175}, "r2SCAN": {"neighbours_ang": "1 O at 1.802, 1 O at 1.850, 1 Zn at 2.260", "bader_charge_e": 0.59, "gap_on_a_mesh_that_misses_the_band_edges_eV": 1.67}}, {"height_ang": -4.43, "segregation_energy_eV": {"r2SCAN": 0.087}, "r2SCAN": {"neighbours_ang": "1 O at 1.802, 1 O at 1.850, 1 Zn at 2.259", "bader_charge_e": 0.59, "gap_on_a_mesh_that_misses_the_band_edges_eV": 1.71}}, {"height_ang": -9.64, "segregation_energy_eV": {"r2SCAN": 0.087}, "r2SCAN": {"neighbours_ang": "1 O at 1.802, 1 O at 1.851, 1 Zn at 2.259", "bader_charge_e": 0.59, "gap_on_a_mesh_that_misses_the_band_edges_eV": 1.75}}, {"height_ang": -10.04, "segregation_energy_eV": {"r2SCAN": 0.251}, "r2SCAN": {"neighbours_ang": "3 O at 2.000, 3 Zn at 2.423", "bader_charge_e": 0.57, "gap_on_a_mesh_that_misses_the_band_edges_eV": 1.37}}, {"height_ang": -10.61, "role": "the reference", "stands_at_eV": 0.0, "r2SCAN": {"neighbours_ang": "1 O at 1.788, 1 O at 1.827, 1 Zn at 2.266, 1 Zn at 2.398", "bader_charge_e": 0.58, "gap_on_a_mesh_that_misses_the_band_edges_eV": 1.78}}, {"height_ang": 10.81, "segregation_energy_eV": {"r2SCAN": 0.334}, "r2SCAN": {"neighbours_ang": "3 O at 2.000, 3 Zn at 2.425", "bader_charge_e": 0.57, "gap_on_a_mesh_that_misses_the_band_edges_eV": 1.37}}], "clean_fault_r2SCAN": {"energy_mJ_per_m2": 34.0, "expansion_along_the_normal_ang": 0.012, "volume_for_each_site_ang3": 11.82}, "perfect_crystal_r2SCAN": {"space_group": "P6_3mc (186)", "unstrained_cell_to_which_the_indices_refer": {"a_ang": 3.236, "b_ang": 3.236, "c_ang": 5.212, "alpha": 90.0, "beta": 90.0, "gamma": 120.0}, "bulk_modulus_at_fixed_shape_and_sites_GPa": 150, "unstrained_gap_eV": 1.26}, "structures_r2SCAN": {"about": "The atoms are those nearest the guest, in Å from it, with z along the fault's normal.", "cell_ang": [[9.707, -5.604, 0.0], [0.0, 11.208, 0.0], [-1.618, 0.934, 23.465]], "at_a_height_of_-0.1_ang": ["Cu 0.000 0.000 0.000", "O -0.853 0.492 1.506", "O 0.785 -0.453 -1.594", "Zn -1.163 0.672 -1.844", "Zn -0.936 -1.492 1.881", "Zn 0.824 1.557 1.881", "O 2.353 0.520 1.098", "O 0.726 -2.298 1.098", "Zn 2.436 0.566 -0.900", "Zn 0.727 -2.393 -0.900", "O -2.664 -0.473 -1.688", "O -0.922 2.544 -1.688", "Zn 2.356 -1.361 1.749", "Zn -2.537 1.465 1.749", "Zn -2.514 -2.275 -0.894", "Zn 0.714 3.315 -0.894", "O -2.524 -2.299 1.083", "O 0.729 3.335 1.083"], "at_the_reference": ["Cu 0.000 0.000 0.000", "O 0.732 0.423 1.576", "O -0.852 -0.491 -1.540", "Zn 1.136 0.657 -1.847", "Zn -1.028 -0.593 2.083", "Zn -0.835 -2.407 -0.803", "Zn -2.502 0.482 -0.804", "O -2.479 0.427 1.190", "O -0.870 -2.360 1.190", "Zn 0.777 2.367 1.857", "O 2.586 -0.536 -1.637", "O 0.828 2.508 -1.638", "Zn 2.438 -0.510 1.858", "Zn 2.414 -2.331 -0.827", "Zn -0.812 3.257 -0.827", "O 2.395 -2.344 1.144", "O -0.833 3.247 1.143"]}, "run_times": ["r²SCAN relaxation of the perfect crystal, in the DFT code (4 atoms): 13 s on 8 vCPUs (AMD EPYC).", "r²SCAN relaxation of a fault, with single points of it and of the perfect crystal, in the DFT code, 2 runs (18 to 38 atoms): 54 to 110 s each on 16 vCPUs (AMD EPYC).", "a search of a guest's sites and forms on the learned potential PET-MAD (216 atoms): 201 s on 16 vCPUs (Intel Xeon).", "r²SCAN runs of the wide cell without a guest, in the DFT code, 2 runs (216 atoms): 24 to 176 s each on 16 vCPUs (AMD EPYC).", "r²SCAN relaxation and single point of a guest at one site, in the DFT code, 20 runs (217 atoms): 429 to 2,351 s each on 16 vCPUs (AMD EPYC, Intel Xeon).", "HSE06 single points on r²SCAN's structures, in the DFT code (217 atoms): 3,193 s on 32 vCPUs (Intel Xeon).", "PBEsol search for the perfect crystal's volume, in the DFT code (4 atoms): 4 s on 8 vCPUs (AMD EPYC).", "PBEsol single points on r²SCAN's structures, in the DFT code, 2 runs (217 atoms): 184 to 1,084 s each on 16 vCPUs (AMD EPYC, Intel Xeon)."]}